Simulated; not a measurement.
{"series": "Ordered monolayers: R = 1H,1H,2H,2H-perfluorodecyl; bare Ir(111); 2.24 molecules per nm²", "what_changes": "the head", "about": "These values are gathered from the members' own records, and the series may have further members that aren't given here. A pair of members is compared in the methods that have both. The methods disagree on it if two put it in opposite orders, each by more than any stated margin, and it's otherwise too close to tell if one is within that margin. Signs are counted likewise. A percentage is null where the mean size is within the margin. Agreement between methods doesn't show that they're right.", "quantities": [{"quantity": "the energy of the equation, per molecule, in eV"}, {"quantity": "the change of work function, in eV", "members": [{"member": "R–COOH → RCOO* + ½ H₂", "optB88-vdW": -1.0, "BEEF-vdW": -0.91}, {"member": "R–C≡CH → RCC* + ½ H₂", "rev-vdW-DF2": -0.5, "r²SCAN+rVV10": -0.51, "optB88-vdW": -0.46, "BEEF-vdW": -0.37}, {"member": "R–NH₂ → RNH₂*", "rev-vdW-DF2": -1.37, "r²SCAN+rVV10": -1.38, "optB88-vdW": -1.35, "BEEF-vdW": -1.29}, {"member": "R–OH → RO* + ½ H₂", "rev-vdW-DF2": 0.09, "r²SCAN+rVV10": 0.14, "optB88-vdW": 0.14, "BEEF-vdW": 0.23}, {"member": "R–PO(OH)₂ → RPO₃* + H₂", "rev-vdW-DF2": -0.11, "r²SCAN+rVV10": -0.05, "optB88-vdW": -0.06, "BEEF-vdW": 0.07}, {"member": "R–PO(OH)₂ → RPO₃H* + ½ H₂", "rev-vdW-DF2": -0.91, "r²SCAN+rVV10": -0.89, "optB88-vdW": -0.87, "BEEF-vdW": -0.78}, {"member": "R–SH → RS* + ½ H₂", "rev-vdW-DF2": -0.5, "r²SCAN+rVV10": -0.48, "optB88-vdW": -0.46, "BEEF-vdW": -0.37}, {"member": "R–SO₃H → RSO₃* + ½ H₂", "rev-vdW-DF2": 0.21, "r²SCAN+rVV10": 0.26, "optB88-vdW": 0.25, "BEEF-vdW": 0.34}]}]}